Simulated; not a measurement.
{"formula": "Ir3ZnIn2", "space_group": "P4/mmm", "property": "Bader charges", "method": {"name": "r²SCAN, with Bader's analysis of the density", "program": "our DFT code", "known_error": "In our tests on over 100 crystals, our DFT code's and VASP's mean charges of an element differed by 0.01 e in the median, and by about 0.3 e at most, in perchlorates, where our DFT code's match a calculation with all the electrons."}, "notes": ["Sites are numbered by element in the order of the structure's list, and are given only where an element's atoms differ by 0.05 e or more.", "A Bader charge is not an oxidation state: in a salt it's usually smaller, and in an alloy it also counts how the atoms share the space.", "Our own script averages the atoms' charges, and gives any maximum of the density on a bond between two like atoms of a non-metal or metalloid to those atoms.", "Electrons between the atoms, as in an electride, count as an atom's unless the density has a maximum there.", "The values leave out spin–orbit coupling."], "values": {"mean_charges_e": {"Ir": -0.82, "Zn": 0.62, "In": 0.92}, "charges_of_unlike_sites_e": {"Ir1": -0.91, "Ir2": -0.78}, "mean_basin_volumes_Å3": {"Ir": 19.1, "Zn": 10.0, "In": 13.3}}, "structure": {"cell": {"a": 3.154, "c": 9.441}, "sites": [["Ir", "1a", 0, 0, 0], ["Ir", "2g", 0, 0, 0.3484], ["Zn", "1d", 0.5, 0.5, 0.5], ["In", "2h", 0.5, 0.5, 0.1767]], "relaxed_in": "r²SCAN", "starting_structure": "a guess, made by putting other elements into a known structure and scaling its cell"}, "ground_state": {"method": "r²SCAN", "program": "our DFT code", "energy_above_hull_meV_per_atom": 62, "magnetic_order": "none"}, "run_times": {"this_property": ["Our DFT code, r²SCAN single point with Bader charges (6 atoms, 968 k-points): 18 s on 4 vCPUs (AMD EPYC)."]}}